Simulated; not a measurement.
{"material": "amorphous Si₁₈Ge₁₇S₆₅", "family": "chalcogenide glasses", "design": {"Ge": 17, "As": 0, "Sb": 0, "Si": 18, "Ga": 0, "chalcogens": {"S": 100}}, "nominal_atomic_percent": {"Si": 18, "Ge": 17, "S": 65.0}, "method": "One small cell of this glass, which a learned potential quenched from the melt. r²SCAN-D3 in the DFT code relaxed the atoms without spin, in a cell whose volume the potential had set, and HSE06 was run on the result. A gap lies between a cell's highest filled and lowest empty levels at Γ. The gap without tail states leaves about four orbitals per hundred atoms out of each band. The formation energy is from the elements' crystals, with no correction. The quench is many orders of magnitude faster than any real melt's, and the glass has no hydrogen or pores, so a deposited film may be denser or lighter. This composition may crystallise or unmix when it is really melted. In tests r²SCAN-D3 lowered the potential's resting cells by 20 to 75 meV/atom, so the potential's structures are approximate.", "check_against_measurements": "None of these values has been checked against measurements.", "atoms_in_the_cell": {"Ge": 14, "S": 52, "Si": 14}, "shows_crystalline_order": false, "formation_energy_ev_per_atom": -0.475, "r2scan_gap_ev": 1.709, "r2scan_gap_without_tail_states_ev": 2.712, "hse06_gap_ev": 2.269, "hse06_gap_without_tail_states_ev": 3.409, "relaxation": {"converged": true, "steps": 19, "energy_change_ev": -2.243, "largest_force_left_ev_per_angstrom": 0.049}, "structure_from_the_learned_potential": {"cubic_cell_side_angstrom": 13.517, "positions_angstrom": {"Ge": [[8.828, 9.23, 3.85], [12.072, 4.89, 11.793], [11.588, 3.869, 3.773], [12.1, 0.629, 4.403], [3.821, 10.536, 3.604], [12.32, 7.966, 12.438], [10.536, 5.351, 9.102], [12.179, 2.104, 9.468], [8.828, 8.194, 8.025], [5.661, 6.809, 7.947], [11.867, 11.277, 12.523], [9.758, 2.278, 8.788], [1.827, 9.081, 10.476], [0.644, 2.228, 12.612]], "S": [[6.262, 5.801, 9.847], [7.498, 6.997, 6.684], [0.777, 9.135, 8.503], [13.146, 1.751, 7.333], [1.772, 1.48, 10.83], [4.543, 8.726, 8.416], [1.593, 12.336, 7.321], [9.162, 0.597, 7.405], [9.388, 11.998, 10.235], [12.384, 12.201, 9.038], [4.909, 3.005, 11.434], [12.612, 9.709, 0.77], [12.863, 3.535, 1.917], [12.559, 6.749, 2.261], [4.203, 5.805, 6.557], [11.767, 0.184, 2.25], [1.721, 11.308, 10.805], [10.895, 7.389, 8.314], [3.176, 12.507, 4.343], [1.119, 7.76, 12.073], [5.158, 1.287, 2.481], [12.775, 4.997, 5.325], [9.83, 5.233, 11.181], [10.47, 10.775, 3.253], [6.355, 0.247, 5.265], [8.16, 1.714, 10.324], [2.904, 4.58, 9.436], [3.834, 8.982, 5.184], [12.636, 4.475, 9.38], [2.165, 6.176, 3.559], [11.982, 12.371, 5.699], [1.771, 4.152, 12.789], [9.065, 10.257, 7.186], [3.981, 8.423, 10.374], [11.724, 9.566, 10.943], [0.327, 8.382, 5.019], [6.544, 12.189, 8.838], [9.745, 4.971, 3.131], [7.838, 8.867, 9.934], [0.666, 1.37, 4.188], [5.85, 2.975, 8.068], [5.776, 11.193, 2.762], [6.621, 3.792, 4.807], [3.677, 2.589, 5.408], [9.337, 4.177, 7.669], [9.445, 7.991, 1.574], [10.413, 7.864, 4.884], [2.346, 9.54, 2.289], [11.978, 2.478, 12.313], [10.643, 2.202, 4.926], [1.297, 0.849, 0.733], [9.685, 10.968, 13.374]], "Si": [[10.596, 6.898, 3.047], [0.127, 6.481, 4.093], [0.746, 11.223, 8.915], [5.146, 13.024, 3.678], [8.246, 13.443, 9.196], [5.078, 3.915, 6.308], [4.977, 4.127, 9.64], [5.499, 2.026, 4.448], [8.149, 10.774, 9.048], [2.196, 8.258, 4.013], [13.447, 1.502, 2.185], [10.563, 9.864, 1.38], [13.137, 13.17, 7.302], [2.829, 3.307, 11.131]]}}, "structure_relaxed_by_dft": {"cubic_cell_side_angstrom": 13.517, "positions_angstrom": {"Ge": [[8.958, 8.91, 3.948], [11.71, 5.489, 12.315], [11.635, 3.588, 3.428], [12.309, 0.443, 4.394], [3.964, 10.161, 3.137], [12.513, 8.077, 12.186], [10.356, 5.759, 9.399], [11.95, 2.695, 9.729], [8.732, 8.465, 8.132], [5.557, 7.075, 7.926], [11.739, 11.294, 12.539], [9.574, 2.583, 9.103], [1.992, 9.288, 10.452], [0.773, 1.867, 12.31]], "S": [[5.932, 6.249, 9.953], [7.462, 7.228, 6.783], [0.995, 9.516, 8.475], [13.144, 2.153, 7.901], [2.199, 1.387, 10.704], [4.514, 9.059, 8.148], [1.723, 12.877, 7.74], [9.145, 0.889, 7.755], [9.316, 12.18, 10.541], [12.411, 12.378, 9.282], [4.883, 3.482, 11.641], [12.595, 9.53, 0.628], [12.68, 3.038, 1.523], [12.611, 6.543, 1.964], [4.261, 5.827, 6.584], [12.015, 13.156, 2.337], [1.672, 11.414, 11.122], [10.782, 7.618, 8.298], [2.933, 11.843, 4.145], [1.274, 7.744, 11.832], [4.476, 1.236, 2.733], [12.996, 4.672, 4.857], [9.538, 5.837, 11.414], [10.628, 10.458, 3.398], [5.848, 13.464, 5.369], [8.172, 1.939, 10.734], [2.81, 4.61, 9.377], [4.385, 8.37, 4.41], [12.468, 4.947, 9.872], [2.308, 5.71, 2.789], [12.126, 12.601, 6.09], [1.436, 3.978, 12.63], [8.989, 10.524, 7.35], [4.248, 9.201, 10.167], [11.655, 9.616, 10.884], [0.879, 7.894, 4.707], [6.527, 12.457, 9.016], [9.829, 4.664, 2.703], [7.764, 9.067, 10.058], [0.837, 1.267, 3.978], [5.895, 3.152, 8.319], [5.725, 11.335, 2.457], [6.482, 3.415, 4.96], [3.457, 2.612, 5.841], [9.251, 4.457, 7.995], [9.455, 7.844, 1.586], [10.505, 7.314, 4.836], [2.627, 9.079, 1.745], [12.15, 1.697, 11.705], [10.768, 2.023, 4.712], [1.285, 0.509, 0.47], [9.58, 10.907, 0.046]], "Si": [[10.674, 6.607, 2.9], [0.374, 6.14, 3.623], [0.853, 11.528, 9.165], [4.756, 12.834, 3.651], [8.198, 0.168, 9.542], [5.05, 3.856, 6.498], [4.91, 4.41, 9.729], [5.086, 1.823, 4.69], [8.103, 11.005, 9.253], [2.592, 7.727, 3.421], [13.498, 1.133, 2.021], [10.589, 9.767, 1.428], [13.208, 0.008, 7.707], [2.815, 3.391, 11.113]]}}, "run_times": ["a learned potential's quench at 0.5 K/ps in LAMMPS, 4 melts to a run, 4 runs (400 atoms): 4,416 to 6,296 s each on 4 vCPUs (AMD EPYC, Intel Xeon).", "a learned potential's quench of 6 small cells in LAMMPS (80 atoms): 182 s on 4 vCPUs (AMD EPYC).", "r²SCAN-D3 relaxation, 6 runs (78 to 82 atoms): 107 to 211 s each on 16 vCPUs (AMD EPYC, Intel Xeon).", "r²SCAN-D3 single point, 6 runs (78 to 82 atoms): 7 to 20 s each on 16 vCPUs (AMD EPYC, Intel Xeon).", "HSE06 single point, 5 runs (78 to 82 atoms): 17 to 42 s each on 16 vCPUs (AMD EPYC, Intel Xeon).", "HSE06 single point (80 atoms): 193 s on 16 vCPUs (Intel Xeon)."]}